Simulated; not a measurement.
{"material": "Pm-3m ScF₃(100) on Pnma CaSnO₃(010)", "family": "junctions of semiconductors and insulators", "design": {"substrate": "CaSnO3", "film": "ScF3", "fit": 1}, "method": "One abrupt interface between two stoichiometric slabs in vacuum, at 0 K, with the film strained to the substrate. Indices are on the axes of each space group's standard setting. Each crystal was relaxed beforehand in r²SCAN+rVV10 in VASP. The learned potential PET-MAD ranked its faces and endings, and with D3 chose the arrangement, and but for magnetic metals and some other magnets set the film's thinning and inner displacements and each slab's far face, which DFT holds as they are. r²SCAN+rVV10 in our DFT code (PAW, 480 eV, dipole correction) relaxed up to 6 Å on each side of the interface, and the same atoms of each slab alone, for up to three pairs of endings. The values are those of the pair with the highest work of separation less the cost of its two cuts, which is the potential's less what the bare slabs gain in DFT. Band edges are those of the unstrained bulk crystals in HSE06, plus any spin–orbit shift from r²SCAN in VASP, lined up by the atoms' potentials in each slab's middle, and followed to the interface along any field there.", "check_against_measurements": {"summary": "The valence offsets were compared with published measurements on 103 pairs, whatever face was measured, and the conduction offsets on 40, many of them derived from measured gaps. They were 0.91 and 0.93 eV off (root mean square). Half of the valence offsets were within 0.38 eV, but 19 missed by over 1 eV, and the worst by 3.9 eV. Sorted afterwards, those with a face that is said to be made neutral by a partly filled plane, or with a warning of a field, did no better than predicting no change, and those with a gap of over 6 eV were about 1.2 eV off. The work and the dipole are unchecked. About a fifth of the library was added after this comparison: most of its magnets, ordered alloys and semimetals, every crystal of over 24 atoms, and those with Pr, Nd or a noble gas.", "properties": {"valence offset": {"bar": "missed, with a mean error in a change of 0.92 eV, against a bar of 0.35 and 1.76 for predicting no change", "least_change_taken_as_resolved": "0.95 eV"}, "conduction offset": {"bar": "missed, with a mean error in a change of 0.70 eV, against a bar of 0.35 and 1.42 for predicting no change", "least_change_taken_as_resolved": "0.95 eV"}}}, "warnings": ["Nothing tests how far the two crystals would react in time, or whether this interface could be grown. Other faces, endings or oxygen contents can give very different values."], "caution": "Some of these results are doubtful; see the notes after them.", "substrate": {"formula": "CaSnO3", "space_group": "Pnma", "lattice_lengths_A": [5.683, 7.885, 5.51], "face": "(010)", "cells_in_the_ending": 1, "outer_planes_before_relaxing": "Ca₂O₂, O₂ at 1.5 Å, Sn₂ at 2.0 Å, O₂ at 2.4 Å", "on_the_relaxed_bare_face": "each element's outermost atom lies at a depth of 0.0 Å for O, 0.2 Å for Ca and 2.0 Å for Sn", "hse06_gap_eV": 4.21, "r2scan_rvv10_gap_without_spin_orbit_coupling_eV": 3.25, "spin_orbit_coupling_included": true, "bare_ionisation_energy_eV": 6.1, "bare_electron_affinity_eV": 1.9}, "film": {"formula": "ScF3", "space_group": "Pm-3m", "lattice_lengths_A": [4.032, 4.032, 4.032], "face": "(100)", "cells_in_the_ending": 2, "outer_planes_before_relaxing": "F, Sc₂F₄ at 2.0 Å", "on_the_relaxed_bare_face": "each element's outermost atom lies at a depth of 0.0 Å for F and 1.8 Å for Sc", "note": "The lattice lengths are the unstrained crystal's, and the bare levels the strained film's.", "hse06_gap_eV": 8.79, "r2scan_rvv10_gap_without_spin_orbit_coupling_eV": 6.98, "spin_orbit_coupling_included": false, "bare_ionisation_energy_eV": 12.11, "bare_electron_affinity_eV": 3.31}, "fit": "2 cells of ScF₃(100) on 1 of CaSnO₃(010), with [01-1] along [001], in 31.3 Å² and 90 atoms; the film is strained by −0.3% and −3.4% in the plane and +0.4% along its normal", "values": {"valence_offset_eV": -2.34, "conduction_offset_eV": 2.24, "work_of_separation_J_per_m2": 1.85, "shortest_distance_across_A": 2.11, "interface_dipole_eV": 3.66, "alignment": "straddling (type I), with the lower conduction edge in CaSnO₃ and the higher valence edge in CaSnO₃"}, "standard_errors": {}, "definitions": {"valence_offset_eV": "The film's valence edge less the substrate's.", "conduction_offset_eV": "The film's conduction edge less the substrate's.", "work_of_separation_J_per_m2": "The energy to part the interface into two relaxed slabs, with the film still strained.", "shortest_distance_across_A": "The shortest distance between an atom of the substrate and one of the film.", "interface_dipole_eV": "How far joining raises the film's levels against the substrate's, from where a common vacuum level puts them."}, "search": ["the learned potential PET-MAD, with D3's dispersion, relaxed 32 placings of 2 pairs of endings, and has a work of separation of 1.91 J/m² for this one", "CaSnO₃ ends, before relaxing and in one cell of its face, in Ca₂O₂, O₂ at 1.5 Å, Sn₂ at 2.0 Å, O₂ at 2.4 Å", "ScF₃(100) is made neutral by a partly filled outer plane, and ends, before relaxing and in 2 cells of its face, in F, Sc₂F₄ at 2.0 Å"], "other_endings": ["in the same DFT with CaSnO₃ ending in O₂, Sn₂ at 0.4 Å, O₂ at 0.9 Å, Ca₂O₂ at 2.4 Å, which ranks 0.51 J/m² behind: valence offset −2.14 eV, conduction offset +2.45 eV, dipole +2.39 eV and work of separation 1.33 J/m², with a bare ionisation energy of 7.58 eV for CaSnO₃ and F–Sn nearest across (its joined cell's furthest atom, of F, moved 2.66 Å; less sure, for a rearranged joined cell)"], "bonding": "shortest distance across 2.11 Å (Sc–O, the film's atom first); contacts within 1.17 times their covalent radii and 0.7 Å of both atoms' shortest: Sc–O 6.4 per nm² at 2.11–2.17 Å, F–Ca 19.2 per nm² at 2.24–2.68 Å", "structure": {"cell_A": [[5.51, 0.0, 0.0], [0.0, 5.683, 0.0], [0.0, 0.0, 51.84]], "symbols": "O O Sn Sn O O Ca Ca O O O O Sn Sn O O Ca Ca O O O O Sn Sn O O Ca Ca O O O O Sn Sn O O Ca Ca O O O O Sn Sn O O Ca Ca O O F Sc F F Sc F F F F Sc F F Sc F F F F Sc F F Sc F F F F Sc F F Sc F F F F Sc F F Sc F F F", "substrate_atoms": 50, "positions_from_the_learned_potential_A": [[3.77, 1.11, 6.79], [4.5, 3.95, 6.79], [2.85, 2.87, 7.2], [5.42, 0.03, 7.2], [1.58, 4.45, 7.54], [1.17, 1.61, 7.54], [2.65, 0.29, 9.07], [0.1, 3.13, 9.07], [3.33, 2.62, 9.15], [4.93, 5.47, 9.16], [1.09, 1.69, 10.66], [1.66, 4.53, 10.66], [5.51, 5.68, 11.11], [2.75, 2.84, 11.11], [4.42, 3.98, 11.54], [3.84, 1.14, 11.54], [2.83, 5.38, 13.08], [5.43, 2.54, 13.08], [2.19, 3.06, 13.08], [0.57, 0.22, 13.08], [3.84, 1.14, 14.63], [4.42, 3.98, 14.63], [2.76, 2.84, 15.05], [0.0, 0.0, 15.05], [1.67, 4.54, 15.48], [1.09, 1.7, 15.48], [2.68, 0.31, 17.03], [0.08, 3.15, 17.03], [3.32, 2.62, 17.03], [4.94, 5.47, 17.03], [1.09, 1.7, 18.57], [1.67, 4.54, 18.57], [0.0, 0.0, 19.0], [2.76, 2.84, 19.0], [4.42, 3.98, 19.42], [3.84, 1.14, 19.42], [2.82, 5.39, 20.97], [5.44, 2.54, 20.96], [2.2, 3.05, 20.96], [0.56, 0.23, 20.96], [3.83, 1.12, 22.56], [4.48, 3.94, 22.58], [2.74, 2.86, 22.94], [0.03, 0.0, 22.93], [1.75, 4.62, 23.22], [1.05, 1.75, 23.32], [2.84, 0.35, 24.76], [5.44, 3.11, 24.79], [3.2, 2.62, 24.93], [5.05, 5.48, 24.92], [3.25, 3.13, 45.05], [3.14, 3.06, 43.23], [4.3, 4.75, 43.03], [1.49, 4.29, 43.19], [0.38, 0.22, 42.91], [1.94, 1.39, 43.22], [4.75, 1.81, 43.1], [3.11, 3.04, 41.02], [0.45, 0.23, 40.99], [3.15, 3.05, 38.99], [4.52, 4.47, 38.99], [1.77, 4.47, 38.99], [0.39, 0.21, 38.99], [1.77, 1.63, 38.99], [4.52, 1.63, 38.99], [3.15, 3.05, 36.97], [0.39, 0.21, 36.97], [3.15, 3.05, 34.94], [4.52, 4.47, 34.94], [1.77, 4.47, 34.94], [0.39, 0.21, 34.94], [1.77, 1.63, 34.94], [4.52, 1.63, 34.94], [3.15, 3.05, 32.92], [0.39, 0.21, 32.92], [3.15, 3.05, 30.89], [4.52, 4.47, 30.89], [1.77, 4.47, 30.89], [0.39, 0.21, 30.89], [1.77, 1.63, 30.89], [4.52, 1.63, 30.89], [3.23, 2.8, 28.9], [0.3, 0.47, 28.85], [2.62, 2.86, 27.0], [4.33, 3.93, 26.88], [1.08, 3.81, 28.0], [0.05, 5.5, 26.97], [1.1, 1.57, 26.38], [3.73, 0.97, 26.98], [1.68, 4.52, 25.95]], "relaxed_positions_A": [[3.77, 1.11, 6.79], [4.5, 3.95, 6.79], [2.85, 2.87, 7.2], [5.42, 0.03, 7.2], [1.58, 4.45, 7.54], [1.17, 1.61, 7.54], [2.65, 0.29, 9.07], [0.1, 3.13, 9.07], [3.33, 2.62, 9.15], [4.93, 5.47, 9.16], [1.09, 1.69, 10.66], [1.66, 4.53, 10.66], [5.51, 5.68, 11.11], [2.75, 2.84, 11.11], [4.42, 3.98, 11.54], [3.84, 1.14, 11.54], [2.83, 5.38, 13.08], [5.43, 2.54, 13.08], [2.19, 3.06, 13.08], [0.57, 0.22, 13.08], [3.84, 1.14, 14.63], [4.42, 3.98, 14.63], [2.76, 2.84, 15.05], [0.0, 0.0, 15.05], [1.67, 4.54, 15.48], [1.09, 1.7, 15.48], [2.68, 0.31, 17.03], [0.08, 3.15, 17.03], [3.32, 2.62, 17.03], [4.94, 5.47, 17.03], [1.09, 1.7, 18.57], [1.67, 4.54, 18.57], [0.0, 0.0, 19.0], [2.76, 2.84, 19.0], [4.42, 3.98, 19.42], [3.84, 1.14, 19.42], [2.82, 5.38, 20.97], [5.44, 2.54, 20.96], [2.2, 3.05, 20.96], [0.56, 0.23, 20.96], [3.84, 1.13, 22.55], [4.47, 3.94, 22.57], [2.74, 2.86, 22.94], [0.03, 0.0, 22.93], [1.75, 4.62, 23.23], [1.05, 1.74, 23.32], [2.84, 0.35, 24.76], [5.43, 3.11, 24.79], [3.2, 2.62, 24.93], [5.05, 5.48, 24.91], [3.27, 3.14, 45.04], [3.15, 3.07, 43.22], [4.31, 4.75, 43.02], [1.5, 4.29, 43.18], [0.4, 0.22, 42.89], [1.95, 1.39, 43.2], [4.77, 1.81, 43.09], [3.13, 3.04, 41.01], [0.47, 0.23, 40.98], [3.16, 3.05, 38.98], [4.54, 4.47, 38.98], [1.78, 4.47, 38.98], [0.41, 0.21, 38.98], [1.78, 1.63, 38.98], [4.54, 1.63, 38.98], [3.16, 3.05, 36.96], [0.41, 0.21, 36.96], [3.16, 3.05, 34.93], [4.54, 4.47, 34.93], [1.78, 4.47, 34.93], [0.41, 0.21, 34.93], [1.78, 1.63, 34.93], [4.54, 1.63, 34.93], [3.16, 3.05, 32.91], [0.41, 0.21, 32.91], [3.16, 3.05, 30.88], [4.54, 4.47, 30.88], [1.78, 4.47, 30.88], [0.41, 0.21, 30.88], [1.78, 1.63, 30.88], [4.54, 1.63, 30.88], [3.25, 2.8, 28.89], [0.31, 0.46, 28.84], [2.61, 2.87, 27.0], [4.34, 3.92, 26.88], [1.07, 3.8, 28.01], [0.05, 5.5, 26.97], [1.09, 1.57, 26.38], [3.73, 0.96, 26.98], [1.7, 4.53, 25.97]], "largest_force_eV_per_A": 0.033}, "notes_on_the_results": {"warnings": ["In the slab of ScF₃, the elements' potentials have shifted from the bulk's by amounts that differ by 0.42 eV, and their mean places its edges.", "ScF₃'s bare levels, and so the dipole, are those of its partly filled plane, and may be far from a real surface's. So may the line-up, where the crystals hardly bond.", "The joined cell has rearranged, moving an atom of F in ScF₃ by 2.2 Å, and another search could end elsewhere."]}, "run_times": ["structure search with the learned potential PET-MAD and D3 (90 atoms): 206 s on 16 vCPUs (AMD EPYC).", "r²SCAN+rVV10 potentials and edges of a bulk crystal in our DFT code, 2 runs (4 to 20 atoms): 6 s each on 16 vCPUs (AMD EPYC).", "HSE06 band edges of a bulk crystal in our DFT code (20 atoms): 8 s on 60 vCPUs (AMD EPYC).", "HSE06 band edges of a bulk crystal in our DFT code (4 atoms): 5 s on 16 vCPUs (AMD EPYC).", "r²SCAN+rVV10 relaxation of a slab in our DFT code, 5 runs (40 to 90 atoms): 54 to 236 s each on 16 vCPUs (AMD EPYC, Intel Xeon).", "r²SCAN+rVV10 single point of a slab in our DFT code, 5 runs (40 to 90 atoms): 28 to 84 s each on 16 vCPUs (AMD EPYC, Intel Xeon)."]}